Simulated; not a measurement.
{"series": "Ordered monolayers: R = 1H,1H,2H,2H-perfluorohexyl; bare Ag(111); 2.78 molecules per nm²", "what_changes": "the head", "about": "These values are gathered from the members' own records, and the series may have further members that aren't given here. A pair of members is compared in the methods that have both. The methods disagree on it if two put it in opposite orders, each by more than any stated margin, and it's otherwise too close to tell if one is within that margin. Signs are counted likewise. A percentage is null where the mean size is within the margin. Agreement between methods doesn't show that they're right.", "quantities": [{"quantity": "the energy of the equation, per molecule, in eV", "methods_and_checks": ["Plane-wave PAW DFT in VASP 6.6.1, at 0 K with no vibrations. rev-vdW-DF2 relaxed the structures, and r²SCAN+rVV10, optB88-vdW and BEEF-vdW are single points on those. These calculations missed our marks against measured monolayers, as their changes of work function are off by 69 to 87%, mostly too negative, and their energies are unchecked. A second, harder search of 55 random layers found a packing over 0.1 eV lower for 3 of them, by up to 0.3 eV (16%). It moved their changes of work function, which depend strongly on the packing, by about 0.14 eV (12%) on average, and by up to 1.6 eV."], "members": [{"member": "R–COOH → RCOO* + ½ H₂", "rev-vdW-DF2": -0.61, "r²SCAN+rVV10": -0.91, "optB88-vdW": -0.97, "BEEF-vdW": -0.55}, {"member": "R–PO(OH)₂ → RPO₃H* + ½ H₂", "rev-vdW-DF2": -1.44, "r²SCAN+rVV10": -1.8, "optB88-vdW": -1.82, "BEEF-vdW": -1.23}, {"member": "R–SH → RS* + ½ H₂", "rev-vdW-DF2": -1.12, "r²SCAN+rVV10": -1.4, "optB88-vdW": -1.41, "BEEF-vdW": -0.84}], "agreement": {"margin": 0.1, "all methods": {"on_each_member's_sign": {"agree": 3, "disagree": 0}, "on_each_pair's_order": {"agree": 3, "disagree": 0}}, "r²SCAN+rVV10 against rev-vdW-DF2": {"on_each_member's_sign": {"agree": 3, "disagree": 0}, "on_each_pair's_order": {"agree": 3, "disagree": 0}, "mean_difference": -0.313, "mean_absolute_difference_as_percent_of_the_mean_size": 29.7, "mean_absolute_difference_in_changes_between_members_as_percent_of_their_mean_size": 9.6}, "optB88-vdW against rev-vdW-DF2": {"on_each_member's_sign": {"agree": 3, "disagree": 0}, "on_each_pair's_order": {"agree": 3, "disagree": 0}, "mean_difference": -0.343, "mean_absolute_difference_as_percent_of_the_mean_size": 32.5, "mean_absolute_difference_in_changes_between_members_as_percent_of_their_mean_size": 10.8}, "BEEF-vdW against rev-vdW-DF2": {"on_each_member's_sign": {"agree": 3, "disagree": 0}, "on_each_pair's_order": {"agree": 3, "disagree": 0}, "mean_difference": 0.183, "mean_absolute_difference_as_percent_of_the_mean_size": 17.4, "mean_absolute_difference_in_changes_between_members_as_percent_of_their_mean_size": 26.5}}}, {"quantity": "the change of work function, in eV", "methods_and_checks": ["Plane-wave PAW DFT in VASP 6.6.1, at 0 K with no vibrations. rev-vdW-DF2 relaxed the structures, and r²SCAN+rVV10, optB88-vdW and BEEF-vdW are single points on those. These calculations missed our marks against measured monolayers, as their changes of work function are off by 69 to 87%, mostly too negative, and their energies are unchecked. A second, harder search of 55 random layers found a packing over 0.1 eV lower for 3 of them, by up to 0.3 eV (16%). It moved their changes of work function, which depend strongly on the packing, by about 0.14 eV (12%) on average, and by up to 1.6 eV."], "members": [{"member": "R–COOH → RCOO* + ½ H₂", "rev-vdW-DF2": 1.18, "r²SCAN+rVV10": 1.23, "optB88-vdW": 1.21, "BEEF-vdW": 1.37}, {"member": "R–PO(OH)₂ → RPO₃H* + ½ H₂", "rev-vdW-DF2": 1.05, "r²SCAN+rVV10": 1.09, "optB88-vdW": 1.07, "BEEF-vdW": 1.24}, {"member": "R–SH → RS* + ½ H₂", "rev-vdW-DF2": 0.34, "r²SCAN+rVV10": 0.41, "optB88-vdW": 0.37, "BEEF-vdW": 0.52}], "agreement": {"margin": 0.3, "all methods": {"on_each_member's_sign": {"agree": 3, "disagree": 0}, "on_each_pair's_order": {"agree": 2, "disagree": 0, "too_close_to_tell": 1}}, "r²SCAN+rVV10 against rev-vdW-DF2": {"on_each_member's_sign": {"agree": 3, "disagree": 0}, "on_each_pair's_order": {"agree": 2, "disagree": 0, "too_close_to_tell": 1}, "mean_difference": 0.0533, "mean_absolute_difference_as_percent_of_the_mean_size": 6.2, "mean_absolute_difference_in_changes_between_members_as_percent_of_their_mean_size": 3.6}, "optB88-vdW against rev-vdW-DF2": {"on_each_member's_sign": {"agree": 3, "disagree": 0}, "on_each_pair's_order": {"agree": 2, "disagree": 0, "too_close_to_tell": 1}, "mean_difference": 0.0267, "mean_absolute_difference_as_percent_of_the_mean_size": 3.1, "mean_absolute_difference_in_changes_between_members_as_percent_of_their_mean_size": 1.2}, "BEEF-vdW against rev-vdW-DF2": {"on_each_member's_sign": {"agree": 3, "disagree": 0}, "on_each_pair's_order": {"agree": 2, "disagree": 0, "too_close_to_tell": 1}, "mean_difference": 0.187, "mean_absolute_difference_as_percent_of_the_mean_size": 21.8, "mean_absolute_difference_in_changes_between_members_as_percent_of_their_mean_size": 1.2}}}]}